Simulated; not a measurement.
{"material": "Fm-3m Ba₂MgWO₆(110) on P-4m2 Si₃Ge(112) [diamond structure (110)]", "family": "junctions of semiconductors and insulators", "design": {"substrate": "Si3Ge", "film": "Ba2MgWO6", "fit": 1}, "method": "One abrupt interface between two stoichiometric slabs in vacuum, at 0 K, with the film strained to the substrate. Indices are on the axes of each space group's standard setting. Each crystal was relaxed beforehand in r²SCAN+rVV10 in VASP. The learned potential PET-MAD ranked its faces and endings, and with D3 chose the arrangement, and but for magnetic metals and some other magnets set the film's thinning and inner displacements and each slab's far face, which DFT holds as they are. r²SCAN+rVV10 in our DFT code (PAW, 480 eV, dipole correction) relaxed up to 6 Å on each side of the interface, and the same atoms of each slab alone, for up to three pairs of endings. The values are those of the pair with the highest work of separation less the cost of its two cuts, which is the potential's less what the bare slabs gain in DFT. Band edges are those of the unstrained bulk crystals in HSE06, plus any spin–orbit shift from r²SCAN in VASP, lined up by the atoms' potentials in each slab's middle, and followed to the interface along any field there.", "check_against_measurements": {"summary": "The valence offsets were compared with published measurements on 103 pairs, whatever face was measured, and the conduction offsets on 40, many of them derived from measured gaps. They were 0.91 and 0.93 eV off (root mean square). Half of the valence offsets were within 0.38 eV, but 19 missed by over 1 eV, and the worst by 3.9 eV. Sorted afterwards, those with a face that is said to be made neutral by a partly filled plane, or with a warning of a field, did no better than predicting no change, and those with a gap of over 6 eV were about 1.2 eV off. The work and the dipole are unchecked. About a fifth of the library was added after this comparison: most of its magnets, ordered alloys and semimetals, every crystal of over 24 atoms, and those with Pr, Nd or a noble gas.", "properties": {"valence offset": {"bar": "missed, with a mean error in a change of 0.92 eV, against a bar of 0.35 and 1.76 for predicting no change", "least_change_taken_as_resolved": "0.95 eV"}, "conduction offset": {"bar": "missed, with a mean error in a change of 0.70 eV, against a bar of 0.35 and 1.42 for predicting no change", "least_change_taken_as_resolved": "0.95 eV"}}}, "known_limit": "Our DFT code often warns that a k-mesh, which is shifted off Γ, lacks the crystal's symmetry. For 107 bulk crystals with that warning, the HSE06 gaps were within 0.1 eV of VASP's. Its effect on the slabs is untested.", "warnings": ["Si₃Ge is a small ordered cell, which stands for a crystal whose mixed atoms are usually disordered. Its gap and band edges may differ from a random one's by a few tenths of an eV.", "Nothing tests how far the two crystals would react in time, or whether this interface could be grown. Other faces, endings or oxygen contents can give very different values."], "caution": "Some of these results are doubtful; see the notes after them.", "substrate": {"formula": "Si3Ge", "space_group": "P-4m2", "lattice_lengths_A": [3.868, 3.868, 5.496], "face": "(112)", "cells_in_the_ending": 1, "outer_planes_before_relaxing": "Si₃Ge, Si₃Ge at 2.0 Å", "on_the_relaxed_bare_face": "each element's outermost atom lies at a depth of 0.0 Å for Ge and 0.3 Å for Si", "hse06_gap_eV": 0.82, "r2scan_rvv10_gap_without_spin_orbit_coupling_eV": 0.47, "spin_orbit_coupling_included": true, "bare_ionisation_energy_eV": 5.23, "bare_electron_affinity_eV": 4.41}, "film": {"formula": "Ba2MgWO6", "space_group": "Fm-3m", "lattice_lengths_A": [8.076, 8.076, 8.076], "face": "(110)", "cells_in_the_ending": 1, "outer_planes_before_relaxing": "O₂, Ba₂MgWO₂ at 1.4 Å, O₄ at 2.8 Å (the cut goes through a plane of O₄, and leaves it partly filled, with O₂)", "on_the_relaxed_bare_face": "each element's outermost atom lies at a depth of 0.0 Å for O, 1.1 Å for W, 1.3 Å for Ba and 1.7 Å for Mg", "note": "The lattice lengths are the unstrained crystal's, and the bare levels the strained film's.", "hse06_gap_eV": 4.29, "r2scan_rvv10_gap_without_spin_orbit_coupling_eV": 3.31, "spin_orbit_coupling_included": true, "bare_ionisation_energy_eV": 7.11, "bare_electron_affinity_eV": 2.82}, "fit": "1 cell of Ba₂MgWO₆(110) on 1 of Si₃Ge(112), with [1-10] along [1-10], in 42.4 Å² and 122 atoms; the film is strained by −4.0% and −4.2% in the plane and +2.7% along its normal", "values": {"valence_offset_eV": -3.89, "conduction_offset_eV": -0.42, "work_of_separation_J_per_m2": 1.59, "shortest_distance_across_A": 1.75, "interface_dipole_eV": -2.01, "alignment": "staggered (type II), with the lower conduction edge in Ba₂MgWO₆ and the higher valence edge in Si₃Ge"}, "standard_errors": {"valence_offset_eV": 0.2, "conduction_offset_eV": 0.2, "interface_dipole_eV": 0.2}, "definitions": {"valence_offset_eV": "The film's valence edge less the substrate's.", "conduction_offset_eV": "The film's conduction edge less the substrate's.", "work_of_separation_J_per_m2": "The energy to part the interface into two relaxed slabs, with the film still strained.", "shortest_distance_across_A": "The shortest distance between an atom of the substrate and one of the film.", "interface_dipole_eV": "How far joining raises the film's levels against the substrate's, from where a common vacuum level puts them.", "standard_errors": "Rough allowances for tied endings, a field in a slab, charge in r²SCAN's bands or a semimetal's gap on the k-mesh. They aren't statistical, and leave out the method's own error."}, "search": ["the learned potential PET-MAD, with D3's dispersion, relaxed 32 placings, and has a work of separation of 1.68 J/m² for this one", "Si₃Ge ends, before relaxing and in one cell of its face, in Si₃Ge, Si₃Ge at 2.0 Å", "Ba₂MgWO₆ ends, before relaxing and in one cell of its face, in O₂, Ba₂MgWO₂ at 1.4 Å, O₄ at 2.8 Å (the cut goes through a plane of O₄, and leaves it partly filled, with O₂)", "Si₃Ge's indices are on its ordered cell's axes, and its (112) is the (110) face of its parent diamond structure", "the far face of Si₃Ge, away from the interface, is capped with hydrogen, which the count of atoms includes"], "other_endings": [], "bonding": "shortest distance across 1.75 Å (O–Si, the film's atom first); contacts within 1.17 times their covalent radii and 0.7 Å of both atoms' shortest: O–Si 4.7 per nm² at 1.75–1.76 Å, Mg–Ge 2.4 per nm² at 2.99 Å, Ba–Ge 2.4 per nm² at 3.34 Å, Ba–Si 2.4 per nm² at 3.37 Å", "structure": {"cell_A": [[5.47, 0.0, 0.0], [0.0, 7.754, 0.0], [0.0, 0.0, 57.6]], "symbols": "Si Ge Si Si Si Ge Si Si Si Ge Si Si Si Ge Si Si Si Ge Si Si Si Ge Si Si Si Ge Si Si Si Ge Si Si Si Ge Si Si Si Ge Si Si Si Ge Si Si Si Ge Si Si H H H H O O Ba Ba Mg W O O O O O O Ba Ba Mg W O O O O O O Ba Ba Mg W O O O O O O Ba Ba Mg W O O O O O O Ba Ba Mg W O O O O O O Ba Ba Mg W O O O O O O Ba Ba Mg W O O O O", "substrate_atoms": 52, "positions_from_the_learned_potential_A": [[1.41, 3.8, 7.91], [2.72, 5.78, 7.92], [2.72, 1.87, 7.94], [1.35, 7.72, 7.94], [4.11, 1.85, 9.83], [0.01, 3.82, 9.84], [5.47, 7.69, 9.86], [4.1, 5.77, 9.86], [1.37, 7.66, 11.76], [2.73, 1.87, 11.78], [2.74, 5.75, 11.78], [1.37, 3.84, 11.8], [4.1, 5.72, 13.7], [0.0, 7.68, 13.72], [0.0, 3.8, 13.72], [4.1, 1.89, 13.74], [1.37, 3.79, 15.64], [2.74, 5.75, 15.66], [2.74, 1.88, 15.66], [1.37, 7.71, 15.67], [4.1, 1.86, 17.57], [0.0, 3.82, 17.59], [0.0, 7.7, 17.59], [4.1, 5.78, 17.61], [1.37, 7.69, 19.51], [2.74, 1.89, 19.53], [2.74, 5.77, 19.53], [1.37, 3.85, 19.55], [4.1, 5.76, 21.45], [0.0, 7.72, 21.47], [0.0, 3.84, 21.47], [4.1, 1.92, 21.49], [1.37, 3.83, 23.39], [2.74, 5.79, 23.41], [2.74, 1.91, 23.41], [1.37, 7.75, 23.43], [4.1, 1.87, 25.32], [0.0, 3.83, 25.37], [5.47, 7.73, 25.33], [4.1, 5.81, 25.38], [1.3, 7.73, 27.28], [2.79, 1.86, 27.31], [2.66, 5.83, 27.25], [1.45, 3.83, 27.28], [4.12, 5.76, 29.07], [0.11, 7.74, 29.35], [5.43, 3.86, 29.06], [4.08, 1.86, 29.34], [0.53, 3.8, 6.7], [3.62, 5.8, 6.68], [3.58, 1.84, 6.72], [0.48, 7.72, 6.73], [3.4, 4.83, 50.92], [0.72, 4.83, 50.91], [2.06, 6.67, 49.59], [2.06, 2.98, 49.59], [4.79, 0.95, 49.28], [4.79, 4.83, 49.81], [4.79, 2.85, 49.69], [4.79, 6.81, 49.7], [0.65, 4.83, 48.23], [3.47, 4.83, 48.23], [0.76, 0.95, 48.04], [3.35, 0.95, 48.04], [4.79, 2.98, 46.69], [4.79, 6.67, 46.68], [2.06, 4.83, 46.7], [2.06, 0.95, 46.61], [2.06, 6.82, 46.64], [2.06, 2.84, 46.65], [3.39, 0.95, 45.26], [0.72, 0.95, 45.26], [3.46, 4.83, 45.1], [0.66, 4.83, 45.1], [2.06, 6.79, 43.72], [2.06, 2.86, 43.72], [4.79, 0.95, 43.72], [4.79, 4.83, 43.72], [4.79, 2.94, 43.71], [4.79, 6.72, 43.72], [0.66, 4.83, 42.33], [3.46, 4.83, 42.33], [0.72, 0.95, 42.17], [3.39, 0.95, 42.17], [4.79, 2.91, 40.78], [4.79, 6.74, 40.78], [2.06, 4.83, 40.78], [2.06, 0.95, 40.78], [2.06, 6.82, 40.78], [2.06, 2.84, 40.79], [3.39, 0.95, 39.4], [0.72, 0.95, 39.4], [3.46, 4.83, 39.24], [0.66, 4.83, 39.24], [2.06, 6.79, 37.85], [2.06, 2.86, 37.85], [4.79, 0.95, 37.85], [4.79, 4.83, 37.85], [4.79, 2.94, 37.85], [4.79, 6.72, 37.86], [0.66, 4.83, 36.47], [3.46, 4.83, 36.47], [0.72, 0.95, 36.26], [3.4, 0.95, 36.26], [4.79, 2.91, 34.97], [4.79, 6.75, 34.97], [2.06, 4.83, 34.96], [2.06, 0.95, 34.9], [2.04, 6.81, 34.89], [2.07, 2.85, 34.88], [3.36, 0.91, 33.48], [0.75, 0.99, 33.48], [3.41, 4.84, 33.35], [0.71, 4.82, 33.34], [2.06, 6.8, 31.95], [2.06, 2.86, 31.92], [4.79, 0.95, 32.1], [4.79, 4.83, 32.08], [4.71, 2.94, 32.13], [4.87, 6.72, 32.11], [0.57, 4.5, 30.56], [3.51, 5.14, 30.57]], "relaxed_positions_A": [[1.41, 3.8, 7.91], [2.72, 5.78, 7.92], [2.72, 1.87, 7.94], [1.35, 7.72, 7.94], [4.11, 1.85, 9.83], [0.01, 3.82, 9.84], [5.47, 7.69, 9.86], [4.1, 5.77, 9.86], [1.37, 7.66, 11.76], [2.73, 1.87, 11.78], [2.74, 5.75, 11.78], [1.37, 3.84, 11.8], [4.1, 5.72, 13.7], [0.0, 7.68, 13.72], [0.0, 3.8, 13.72], [4.1, 1.89, 13.74], [1.37, 3.79, 15.64], [2.74, 5.75, 15.66], [2.74, 1.88, 15.66], [1.37, 7.71, 15.67], [4.1, 1.86, 17.57], [0.0, 3.82, 17.59], [0.0, 7.7, 17.59], [4.1, 5.78, 17.61], [1.37, 7.69, 19.51], [2.74, 1.89, 19.53], [2.74, 5.77, 19.53], [1.37, 3.85, 19.55], [4.1, 5.76, 21.45], [0.0, 7.72, 21.47], [0.0, 3.84, 21.47], [4.1, 1.92, 21.49], [1.37, 3.83, 23.39], [2.74, 5.79, 23.41], [2.74, 1.91, 23.41], [1.37, 7.75, 23.43], [4.1, 1.88, 25.32], [-0.0, 3.84, 25.36], [5.47, 7.74, 25.34], [4.11, 5.81, 25.38], [1.3, 7.75, 27.29], [2.8, 1.86, 27.32], [2.66, 5.84, 27.25], [1.46, 3.82, 27.27], [4.13, 5.77, 29.05], [0.11, 7.76, 29.36], [5.43, 3.86, 29.05], [4.07, 1.87, 29.36], [0.53, 3.8, 6.7], [3.62, 5.8, 6.68], [3.58, 1.84, 6.72], [0.48, 7.72, 6.73], [3.39, 4.82, 50.92], [0.71, 4.82, 50.92], [2.05, 6.67, 49.59], [2.05, 2.98, 49.59], [4.79, 0.95, 49.28], [4.79, 4.83, 49.81], [4.78, 2.84, 49.7], [4.79, 6.81, 49.7], [0.64, 4.83, 48.23], [3.46, 4.83, 48.23], [0.76, 0.95, 48.04], [3.35, 0.94, 48.04], [4.79, 2.98, 46.69], [4.79, 6.67, 46.69], [2.05, 4.83, 46.7], [2.05, 0.95, 46.61], [2.05, 6.81, 46.64], [2.05, 2.84, 46.65], [3.39, 0.95, 45.26], [0.72, 0.95, 45.26], [3.45, 4.82, 45.1], [0.65, 4.82, 45.1], [2.05, 6.79, 43.72], [2.05, 2.86, 43.72], [4.79, 0.95, 43.72], [4.79, 4.83, 43.72], [4.79, 2.94, 43.72], [4.79, 6.71, 43.72], [0.65, 4.83, 42.33], [3.45, 4.83, 42.33], [0.72, 0.95, 42.17], [3.39, 0.95, 42.17], [4.79, 2.91, 40.79], [4.79, 6.74, 40.79], [2.05, 4.83, 40.79], [2.05, 0.95, 40.79], [2.05, 6.82, 40.79], [2.06, 2.84, 40.79], [3.39, 0.95, 39.4], [0.72, 0.95, 39.4], [3.45, 4.82, 39.24], [0.65, 4.82, 39.24], [2.05, 6.79, 37.86], [2.05, 2.86, 37.86], [4.79, 0.95, 37.86], [4.79, 4.83, 37.86], [4.79, 2.94, 37.85], [4.79, 6.71, 37.86], [0.65, 4.83, 36.47], [3.45, 4.83, 36.47], [0.71, 0.95, 36.29], [3.39, 0.95, 36.29], [4.79, 2.91, 34.93], [4.79, 6.74, 34.93], [2.05, 4.83, 34.92], [2.05, 0.95, 34.91], [2.04, 6.81, 34.93], [2.06, 2.84, 34.93], [3.37, 0.91, 33.52], [0.74, 0.98, 33.51], [3.4, 4.81, 33.35], [0.71, 4.84, 33.35], [2.06, 6.8, 31.89], [2.06, 2.85, 31.88], [4.78, 0.95, 32.09], [4.79, 4.82, 32.07], [4.73, 2.93, 32.16], [4.85, 6.72, 32.15], [0.56, 4.51, 30.56], [3.53, 5.13, 30.57]], "largest_force_eV_per_A": 0.018}, "notes_on_the_results": {"warnings": ["Alone, the slab of Si₃Ge has states deep in its gap, as a face that isn't fully reconstructed does. Its bare levels, the dipole and the work may therefore be far from a real surface's, and so may the line-up where the crystals hardly bond.", "In the slab of Ba₂MgWO₆, the elements' potentials have shifted from the bulk's by amounts that differ by 0.36 eV, and their mean places its edges.", "Ba₂MgWO₆'s bare levels, and so the dipole, are those of its partly filled plane, and may be far from a real surface's. So may the line-up, where the crystals hardly bond.", "In r²SCAN's narrower gaps the two crystals' bands overlap, so charge that passes between them may make the offsets too small."]}, "run_times": ["structure search with the learned potential PET-MAD and D3 (122 atoms): 355 s on 16 vCPUs (AMD EPYC).", "r²SCAN+rVV10 potentials and edges of a bulk crystal in our DFT code, 2 runs (4 to 10 atoms): 4 to 14 s each on 16 vCPUs (AMD EPYC).", "HSE06 band edges of a bulk crystal in our DFT code, 2 runs (4 to 10 atoms): 7 to 14 s each on 16 vCPUs (AMD EPYC).", "r²SCAN+rVV10 relaxation of a slab in our DFT code, 3 runs (52 to 122 atoms): 47 to 302 s each on 16 vCPUs (AMD EPYC).", "r²SCAN+rVV10 single point of a slab in our DFT code, 3 runs (52 to 122 atoms): 27 to 198 s each on 16 vCPUs (AMD EPYC)."]}